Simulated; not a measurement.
{"material": "I4₁/amd HfSiO₄(101) on P-4m2 Ga₂AsP(112) [zincblende (110)]", "family": "junctions of semiconductors and insulators", "design": {"substrate": "Ga2AsP", "film": "HfSiO4", "fit": 1}, "method": "One abrupt interface between two stoichiometric slabs in vacuum, at 0 K, with the film strained to the substrate. Indices are on the axes of each space group's standard setting. Each crystal was relaxed beforehand in r²SCAN+rVV10 in VASP. The learned potential PET-MAD ranked its faces and endings, and with D3 chose the arrangement, and but for magnetic metals and some other magnets set the film's thinning and inner displacements and each slab's far face, which DFT holds as they are. r²SCAN+rVV10 in our DFT code (PAW, 480 eV, dipole correction) relaxed up to 6 Å on each side of the interface, and the same atoms of each slab alone, for up to three pairs of endings. The values are those of the pair with the highest work of separation less the cost of its two cuts, which is the potential's less what the bare slabs gain in DFT. Band edges are those of the unstrained bulk crystals in HSE06, plus any spin–orbit shift from r²SCAN in VASP, lined up by the atoms' potentials in each slab's middle, and followed to the interface along any field there.", "check_against_measurements": {"summary": "The valence offsets were compared with published measurements on 103 pairs, whatever face was measured, and the conduction offsets on 40, many of them derived from measured gaps. They were 0.91 and 0.93 eV off (root mean square). Half of the valence offsets were within 0.38 eV, but 19 missed by over 1 eV, and the worst by 3.9 eV. Sorted afterwards, those with a face that is said to be made neutral by a partly filled plane, or with a warning of a field, did no better than predicting no change, and those with a gap of over 6 eV were about 1.2 eV off. The work and the dipole are unchecked. About a fifth of the library was added after this comparison: most of its magnets, ordered alloys and semimetals, every crystal of over 24 atoms, and those with Pr, Nd or a noble gas.", "properties": {"valence offset": {"bar": "missed, with a mean error in a change of 0.92 eV, against a bar of 0.35 and 1.76 for predicting no change", "least_change_taken_as_resolved": "0.95 eV"}, "conduction offset": {"bar": "missed, with a mean error in a change of 0.70 eV, against a bar of 0.35 and 1.42 for predicting no change", "least_change_taken_as_resolved": "0.95 eV"}}}, "warnings": ["Ga₂AsP is a small ordered cell, which stands for a crystal whose mixed atoms are usually disordered. Its gap and band edges may differ from a random one's by a few tenths of an eV.", "Nothing tests how far the two crystals would react in time, or whether this interface could be grown. Other faces, endings or oxygen contents can give very different values."], "substrate": {"formula": "Ga2AsP", "space_group": "P-4m2", "lattice_lengths_A": [3.912, 3.912, 5.561], "face": "(112)", "cells_in_the_ending": 1, "outer_planes_before_relaxing": "Ga₂AsP, Ga₂AsP at 2.0 Å", "on_the_relaxed_bare_face": "each element's outermost atom lies at a depth of 0.0 Å for As, 0.1 Å for P and 0.7 Å for Ga", "hse06_gap_eV": 1.76, "r2scan_rvv10_gap_without_spin_orbit_coupling_eV": 1.45, "spin_orbit_coupling_included": true, "bare_ionisation_energy_eV": 5.39, "bare_electron_affinity_eV": 3.63}, "film": {"formula": "HfSiO4", "space_group": "I4_1/amd", "lattice_lengths_A": [6.557, 6.557, 5.963], "face": "(101)", "cells_in_the_ending": 1, "outer_planes_before_relaxing": "Hf, O₃ at 0.4 Å, SiO at 1.1 Å, SiO at 2.2 Å", "on_the_relaxed_bare_face": "each element's outermost atom lies at a depth of 0.0 Å for O, 0.2 Å for Hf and 0.8 Å for Si", "note": "The lattice lengths are the unstrained crystal's, and the bare levels the strained film's.", "hse06_gap_eV": 7.29, "r2scan_rvv10_gap_without_spin_orbit_coupling_eV": 6.06, "spin_orbit_coupling_included": true, "bare_ionisation_energy_eV": 7.47, "bare_electron_affinity_eV": 0.18}, "fit": "3 cells of HfSiO₄(101) on 2 of Ga₂AsP(112), with [1-1-1] along [1-10], in 86.8 Å² and 276 atoms; the film is strained by +2.0% and −2.4% in the plane and −0.1% along its normal", "values": {"valence_offset_eV": -2.42, "conduction_offset_eV": 3.11, "work_of_separation_J_per_m2": 0.58, "shortest_distance_across_A": 1.99, "interface_dipole_eV": -0.34, "alignment": "straddling (type I), with the lower conduction edge in Ga₂AsP and the higher valence edge in Ga₂AsP"}, "standard_errors": {}, "definitions": {"valence_offset_eV": "The film's valence edge less the substrate's.", "conduction_offset_eV": "The film's conduction edge less the substrate's.", "work_of_separation_J_per_m2": "The energy to part the interface into two relaxed slabs, with the film still strained.", "shortest_distance_across_A": "The shortest distance between an atom of the substrate and one of the film.", "interface_dipole_eV": "How far joining raises the film's levels against the substrate's, from where a common vacuum level puts them."}, "search": ["the learned potential PET-MAD, with D3's dispersion, relaxed 32 placings, and has a work of separation of 0.54 J/m² for this one", "Ga₂AsP ends, before relaxing and in one cell of its face, in Ga₂AsP, Ga₂AsP at 2.0 Å", "HfSiO₄ ends, before relaxing and in one cell of its face, in Hf, O₃ at 0.4 Å, SiO at 1.1 Å, SiO at 2.2 Å", "Ga₂AsP's indices are on its ordered cell's axes, and its (112) is the (110) face of its parent zincblende"], "other_endings": [], "bonding": "shortest distance across 1.99 Å (O–Ga, the film's atom first); contacts within 1.17 times their covalent radii and 0.7 Å of both atoms' shortest: O–Ga 1.2 per nm² at 1.99 Å, Hf–P 1.2 per nm² at 2.68 Å, Hf–As 1.2 per nm² at 2.88 Å", "structure": {"cell_A": [[5.533, 0.0, 0.0], [0.0, 15.689, 0.0], [0.0, 0.0, 60.48]], "symbols": "Ga As P Ga Ga As P Ga Ga As P Ga Ga As P Ga Ga As P Ga Ga As P Ga Ga As P Ga Ga As P Ga Ga As P Ga Ga As P Ga Ga As P Ga Ga As P Ga Ga As P Ga Ga As P Ga Ga As P Ga Ga As P Ga Ga As P Ga Ga As P Ga Ga As P Ga Ga As P Ga Ga As P Ga Ga As P Ga Ga As P Ga Ga As P Ga Hf O O O O Si Si O O O O Hf Hf O O O O Si Si O O O O Hf Hf O O O O Si Si O O O O Hf Hf O O O O Si Si O O O O Hf Hf O O O O Si Si O O O O Hf Hf O O O O Si Si O O O O Hf Hf O O O O Si Si O O O O Hf Hf O O O O Si Si O O O O Hf Hf O O O O Si Si O O O O Hf Hf O O O O Si Si O O O O Hf Hf O O O O Si Si O O O O Hf Hf O O O O Si Si O O O O Hf Hf O O O O Si Si O O O O Hf Hf O O O O Si Si O O O O Hf Hf O O O O Si Si O O O O Hf", "substrate_atoms": 96, "positions_from_the_learned_potential_A": [[1.82, 3.82, 8.4], [2.96, 5.83, 7.73], [2.92, 1.84, 7.85], [1.74, 7.78, 8.44], [4.16, 1.84, 9.87], [5.53, 3.85, 9.96], [5.53, 7.76, 10.0], [4.13, 5.85, 9.91], [1.41, 7.74, 11.92], [2.8, 1.89, 11.91], [2.79, 5.8, 11.91], [1.39, 3.88, 11.97], [4.15, 5.77, 13.85], [0.0, 7.76, 13.88], [5.53, 3.84, 13.88], [4.15, 1.92, 13.92], [1.38, 3.82, 15.81], [2.77, 5.81, 15.85], [2.77, 1.89, 15.85], [1.38, 7.81, 15.88], [4.15, 1.87, 17.77], [5.53, 3.86, 17.81], [0.0, 7.78, 17.81], [4.15, 5.86, 17.84], [1.38, 7.76, 19.73], [2.77, 1.91, 19.77], [2.77, 5.83, 19.77], [1.38, 3.91, 19.8], [4.15, 5.81, 21.69], [0.0, 7.8, 21.73], [5.53, 3.88, 21.73], [4.15, 1.96, 21.76], [1.38, 3.86, 23.66], [2.77, 5.85, 23.69], [2.77, 1.93, 23.69], [1.38, 0.0, 23.72], [4.11, 1.9, 25.73], [0.03, 3.86, 25.69], [5.52, 7.81, 25.62], [4.17, 5.86, 25.66], [1.27, 7.79, 27.61], [2.82, 1.89, 27.87], [2.68, 5.89, 27.53], [1.44, 3.88, 27.72], [4.39, 5.98, 29.07], [0.16, 15.5, 29.78], [5.48, 3.99, 29.55], [4.42, 1.91, 29.88], [1.82, 11.66, 8.4], [2.96, 13.68, 7.73], [2.92, 9.69, 7.85], [1.74, 15.62, 8.44], [4.16, 9.68, 9.87], [5.53, 11.7, 9.96], [5.53, 15.6, 10.0], [4.13, 13.69, 9.91], [1.41, 15.58, 11.92], [2.8, 9.74, 11.91], [2.79, 13.64, 11.91], [1.39, 11.72, 11.97], [4.15, 13.61, 13.85], [0.0, 15.61, 13.88], [5.53, 11.69, 13.88], [4.15, 9.76, 13.92], [1.38, 11.66, 15.81], [2.77, 13.66, 15.85], [2.77, 9.74, 15.85], [1.38, 15.65, 15.88], [4.15, 9.71, 17.77], [5.53, 11.71, 17.81], [0.0, 15.63, 17.81], [4.15, 13.7, 17.84], [1.38, 15.6, 19.73], [2.77, 9.76, 19.77], [2.77, 13.68, 19.77], [1.38, 11.75, 19.8], [4.15, 13.65, 21.69], [0.0, 15.65, 21.73], [5.53, 11.73, 21.73], [4.15, 9.8, 21.76], [1.38, 11.7, 23.66], [2.77, 13.7, 23.69], [2.77, 9.78, 23.69], [1.38, 7.85, 23.72], [4.15, 9.74, 25.58], [5.53, 11.73, 25.6], [0.02, 15.69, 25.69], [4.19, 13.76, 25.65], [1.37, 15.64, 27.67], [2.73, 9.75, 27.55], [2.77, 13.72, 27.55], [1.41, 11.79, 27.56], [4.47, 13.54, 29.13], [0.17, 7.81, 29.84], [0.21, 11.69, 29.55], [4.6, 9.78, 29.02], [4.29, 0.9, 52.53], [2.93, 15.18, 52.75], [5.17, 2.65, 52.74], [2.61, 2.08, 52.26], [0.34, 15.45, 51.89], [5.39, 4.03, 51.97], [2.68, 2.03, 50.69], [4.04, 1.07, 50.52], [0.02, 3.93, 50.3], [1.41, 1.47, 49.88], [2.79, 3.41, 49.87], [0.08, 15.65, 49.56], [1.04, 3.2, 48.53], [5.18, 1.72, 48.16], [3.82, 15.46, 48.16], [1.07, 14.93, 47.9], [2.53, 2.09, 47.4], [3.88, 1.18, 47.38], [1.24, 14.82, 46.3], [0.74, 3.44, 46.28], [4.05, 1.07, 45.77], [3.62, 3.83, 45.5], [1.32, 0.51, 45.46], [2.22, 2.35, 45.17], [5.09, 0.32, 44.1], [1.85, 4.08, 43.77], [0.46, 2.16, 43.8], [3.26, 1.61, 43.49], [1.04, 14.92, 42.99], [0.54, 3.55, 42.97], [3.43, 1.5, 41.89], [4.78, 0.58, 41.87], [0.71, 3.44, 41.37], [2.12, 0.96, 41.09], [3.52, 2.88, 41.06], [0.72, 15.18, 40.77], [1.76, 2.69, 39.69], [0.35, 1.22, 39.36], [4.5, 14.99, 39.4], [5.46, 3.98, 39.09], [3.23, 1.6, 38.59], [4.58, 0.69, 38.56], [0.09, 3.86, 37.48], [1.44, 2.95, 37.46], [4.71, 0.58, 36.94], [4.31, 3.33, 36.71], [1.99, 0.05, 36.7], [2.92, 1.85, 36.34], [0.22, 15.53, 35.29], [2.51, 3.61, 34.99], [1.17, 1.63, 35.0], [3.94, 1.24, 34.52], [5.4, 3.92, 34.31], [1.24, 3.02, 34.19], [4.09, 1.0, 32.9], [5.45, 0.07, 33.03], [1.33, 2.94, 32.6], [2.84, 0.36, 32.14], [4.34, 2.28, 31.83], [5.28, 4.18, 32.21], [0.6, 11.36, 52.53], [4.77, 9.95, 52.75], [1.48, 13.11, 52.74], [4.46, 12.54, 52.26], [2.19, 10.22, 51.89], [1.71, 14.49, 51.97], [4.53, 12.49, 50.69], [0.35, 11.53, 50.52], [1.86, 14.39, 50.3], [3.25, 11.93, 49.88], [4.64, 13.87, 49.87], [1.92, 10.42, 49.56], [2.88, 13.66, 48.53], [1.5, 12.18, 48.16], [0.13, 10.23, 48.16], [2.91, 9.7, 47.9], [4.38, 12.55, 47.4], [0.19, 11.64, 47.38], [3.08, 9.59, 46.3], [2.58, 13.9, 46.28], [0.36, 11.53, 45.77], [5.46, 14.29, 45.5], [3.17, 10.97, 45.46], [4.06, 12.81, 45.17], [1.41, 10.78, 44.1], [3.69, 14.54, 43.77], [2.3, 12.62, 43.8], [5.11, 12.07, 43.49], [2.88, 9.69, 42.99], [2.38, 14.01, 42.97], [5.28, 11.95, 41.89], [1.09, 11.04, 41.87], [2.56, 13.89, 41.37], [3.97, 11.42, 41.09], [5.36, 13.34, 41.06], [2.57, 9.95, 40.77], [3.6, 13.15, 39.69], [2.19, 11.68, 39.36], [0.81, 9.76, 39.4], [1.77, 14.44, 39.09], [5.08, 12.06, 38.59], [0.89, 11.15, 38.56], [1.94, 14.32, 37.48], [3.28, 13.41, 37.46], [1.03, 11.04, 36.96], [0.63, 13.78, 36.69], [3.82, 10.51, 36.7], [4.76, 12.32, 36.33], [2.04, 10.33, 35.33], [4.38, 14.04, 34.94], [3.01, 12.1, 34.94], [0.25, 11.53, 34.62], [1.77, 14.48, 34.31], [3.1, 13.5, 34.11], [0.39, 11.46, 32.97], [1.74, 10.49, 32.98], [3.14, 13.46, 32.53], [4.66, 10.83, 32.21], [0.55, 12.9, 32.31], [1.45, 14.64, 32.22], [2.44, 6.13, 52.53], [1.09, 4.72, 52.75], [3.32, 7.88, 52.74], [0.77, 7.31, 52.26], [4.03, 4.99, 51.89], [3.55, 9.26, 51.97], [0.84, 7.26, 50.69], [2.19, 6.3, 50.52], [3.7, 9.16, 50.3], [5.09, 6.7, 49.88], [0.95, 8.64, 49.87], [3.77, 5.19, 49.56], [4.72, 8.43, 48.53], [3.34, 6.95, 48.16], [1.98, 5.0, 48.16], [4.76, 4.48, 47.9], [0.69, 7.32, 47.4], [2.03, 6.41, 47.38], [4.93, 4.36, 46.3], [4.43, 8.67, 46.28], [2.21, 6.3, 45.77], [1.77, 9.06, 45.5], [5.01, 5.74, 45.46], [0.37, 7.58, 45.17], [3.25, 5.55, 44.1], [0.0, 9.31, 43.77], [4.15, 7.39, 43.8], [1.42, 6.84, 43.49], [4.73, 4.46, 42.99], [4.23, 8.78, 42.97], [1.59, 6.72, 41.89], [2.93, 5.81, 41.87], [4.4, 8.66, 41.37], [0.28, 6.19, 41.09], [1.67, 8.11, 41.06], [4.41, 4.72, 40.77], [5.44, 7.92, 39.69], [4.04, 6.45, 39.36], [2.65, 4.53, 39.4], [3.61, 9.21, 39.09], [1.39, 6.83, 38.59], [2.73, 5.92, 38.56], [3.78, 9.09, 37.48], [5.12, 8.18, 37.46], [2.89, 5.81, 36.96], [2.47, 8.56, 36.71], [0.16, 5.27, 36.68], [1.1, 7.07, 36.34], [3.91, 5.07, 35.3], [0.72, 8.8, 35.0], [4.9, 6.83, 34.97], [2.2, 6.38, 34.58], [3.6, 9.18, 34.36], [4.97, 8.25, 34.19], [2.33, 6.24, 32.94], [3.63, 5.23, 32.91], [5.05, 8.23, 32.62], [1.01, 5.63, 32.28], [2.54, 7.59, 32.1], [3.34, 9.38, 32.35]], "relaxed_positions_A": [[1.82, 3.82, 8.4], [2.96, 5.83, 7.73], [2.92, 1.84, 7.85], [1.74, 7.78, 8.44], [4.16, 1.84, 9.87], [5.53, 3.85, 9.96], [5.53, 7.76, 10.0], [4.13, 5.85, 9.91], [1.41, 7.74, 11.92], [2.8, 1.89, 11.91], [2.79, 5.8, 11.91], [1.39, 3.88, 11.97], [4.15, 5.77, 13.85], [0.0, 7.76, 13.88], [5.53, 3.84, 13.88], [4.15, 1.92, 13.92], [1.38, 3.82, 15.81], [2.77, 5.81, 15.85], [2.77, 1.89, 15.85], [1.38, 7.81, 15.88], [4.15, 1.87, 17.77], [5.53, 3.86, 17.81], [0.0, 7.78, 17.81], [4.15, 5.86, 17.84], [1.38, 7.76, 19.73], [2.77, 1.91, 19.77], [2.77, 5.83, 19.77], [1.38, 3.91, 19.8], [4.15, 5.81, 21.69], [0.0, 7.8, 21.73], [5.53, 3.88, 21.73], [4.15, 1.96, 21.76], [1.38, 3.86, 23.66], [2.77, 5.85, 23.69], [2.77, 1.93, 23.69], [1.38, 0.0, 23.72], [4.11, 1.89, 25.71], [0.03, 3.86, 25.69], [5.52, 7.81, 25.63], [4.17, 5.87, 25.66], [1.28, 7.79, 27.61], [2.83, 1.88, 27.87], [2.68, 5.89, 27.54], [1.44, 3.88, 27.71], [4.38, 5.99, 29.09], [0.16, 15.5, 29.78], [5.49, 4.0, 29.54], [4.42, 1.92, 29.88], [1.82, 11.66, 8.4], [2.96, 13.68, 7.73], [2.92, 9.69, 7.85], [1.74, 15.62, 8.44], [4.16, 9.68, 9.87], [5.53, 11.7, 9.96], [5.53, 15.6, 10.0], [4.13, 13.69, 9.91], [1.41, 15.58, 11.92], [2.8, 9.74, 11.91], [2.79, 13.64, 11.91], [1.39, 11.72, 11.97], [4.15, 13.61, 13.85], [0.0, 15.61, 13.88], [5.53, 11.69, 13.88], [4.15, 9.76, 13.92], [1.38, 11.66, 15.81], [2.77, 13.66, 15.85], [2.77, 9.74, 15.85], [1.38, 15.65, 15.88], [4.15, 9.71, 17.77], [5.53, 11.71, 17.81], [0.0, 15.63, 17.81], [4.15, 13.7, 17.84], [1.38, 15.6, 19.73], [2.77, 9.76, 19.77], [2.77, 13.68, 19.77], [1.38, 11.75, 19.8], [4.15, 13.65, 21.69], [0.0, 15.65, 21.73], [5.53, 11.73, 21.73], [4.15, 9.8, 21.76], [1.38, 11.7, 23.66], [2.77, 13.7, 23.69], [2.77, 9.78, 23.69], [1.38, 7.85, 23.72], [4.15, 9.73, 25.58], [5.53, 11.73, 25.61], [0.02, 15.68, 25.69], [4.19, 13.76, 25.65], [1.37, 15.64, 27.66], [2.74, 9.76, 27.57], [2.77, 13.72, 27.56], [1.42, 11.8, 27.56], [4.47, 13.54, 29.16], [0.19, 7.81, 29.85], [0.24, 11.7, 29.56], [4.64, 9.79, 29.01], [4.29, 0.9, 52.52], [2.93, 15.17, 52.75], [5.17, 2.65, 52.74], [2.61, 2.08, 52.26], [0.34, 15.45, 51.89], [5.4, 4.03, 51.97], [2.68, 2.03, 50.69], [4.04, 1.07, 50.51], [0.02, 3.93, 50.3], [1.41, 1.47, 49.87], [2.79, 3.41, 49.87], [0.08, 15.64, 49.56], [1.04, 3.2, 48.53], [5.18, 1.72, 48.16], [3.82, 15.46, 48.16], [1.07, 14.93, 47.9], [2.53, 2.09, 47.4], [3.88, 1.18, 47.37], [1.24, 14.82, 46.29], [0.74, 3.44, 46.27], [4.05, 1.07, 45.77], [3.62, 3.83, 45.5], [1.32, 0.51, 45.46], [2.22, 2.35, 45.17], [5.09, 0.32, 44.09], [1.85, 4.08, 43.77], [0.46, 2.16, 43.8], [3.26, 1.61, 43.49], [1.04, 14.92, 42.99], [0.54, 3.55, 42.97], [3.43, 1.49, 41.89], [4.78, 0.58, 41.86], [0.71, 3.43, 41.36], [2.12, 0.96, 41.09], [3.52, 2.88, 41.05], [0.72, 15.18, 40.76], [1.76, 2.69, 39.68], [0.35, 1.22, 39.36], [4.5, 14.99, 39.39], [5.46, 3.98, 39.08], [3.23, 1.6, 38.58], [4.58, 0.69, 38.56], [0.09, 3.86, 37.48], [1.44, 2.95, 37.46], [4.72, 0.57, 36.94], [4.31, 3.33, 36.7], [1.99, 0.05, 36.69], [2.92, 1.85, 36.33], [0.23, 15.52, 35.29], [2.51, 3.61, 34.99], [1.16, 1.63, 35.01], [3.92, 1.24, 34.51], [5.4, 3.92, 34.31], [1.24, 3.02, 34.19], [4.09, 1.0, 32.89], [5.46, 0.08, 33.03], [1.33, 2.94, 32.61], [2.86, 0.34, 32.11], [4.34, 2.28, 31.84], [5.29, 4.18, 32.21], [0.6, 11.36, 52.52], [4.77, 9.94, 52.75], [1.48, 13.11, 52.74], [4.46, 12.54, 52.26], [2.19, 10.22, 51.89], [1.71, 14.49, 51.97], [4.53, 12.49, 50.69], [0.35, 11.53, 50.51], [1.86, 14.39, 50.3], [3.25, 11.93, 49.87], [4.64, 13.87, 49.87], [1.92, 10.42, 49.56], [2.88, 13.66, 48.53], [1.5, 12.18, 48.16], [0.13, 10.23, 48.16], [2.91, 9.7, 47.9], [4.38, 12.55, 47.4], [0.19, 11.64, 47.37], [3.08, 9.59, 46.29], [2.58, 13.9, 46.27], [0.36, 11.53, 45.77], [5.46, 14.29, 45.5], [3.17, 10.97, 45.46], [4.06, 12.81, 45.17], [1.41, 10.78, 44.09], [3.69, 14.54, 43.77], [2.3, 12.62, 43.8], [5.11, 12.07, 43.49], [2.88, 9.69, 42.99], [2.38, 14.01, 42.97], [5.28, 11.95, 41.89], [1.09, 11.04, 41.86], [2.56, 13.89, 41.36], [3.97, 11.42, 41.09], [5.36, 13.34, 41.05], [2.57, 9.95, 40.76], [3.6, 13.15, 39.68], [2.19, 11.68, 39.36], [0.81, 9.76, 39.39], [1.77, 14.44, 39.08], [5.08, 12.06, 38.58], [0.89, 11.15, 38.56], [1.94, 14.32, 37.48], [3.28, 13.41, 37.46], [1.04, 11.04, 36.96], [0.63, 13.78, 36.69], [3.82, 10.51, 36.69], [4.75, 12.32, 36.33], [2.04, 10.33, 35.33], [4.38, 14.04, 34.94], [3.0, 12.1, 34.94], [0.23, 11.53, 34.62], [1.77, 14.48, 34.31], [3.09, 13.5, 34.11], [0.37, 11.46, 32.97], [1.73, 10.5, 32.98], [3.13, 13.45, 32.52], [4.66, 10.81, 32.18], [0.54, 12.9, 32.31], [1.45, 14.64, 32.21], [2.44, 6.13, 52.52], [1.09, 4.72, 52.75], [3.32, 7.88, 52.74], [0.77, 7.31, 52.26], [4.03, 4.99, 51.89], [3.55, 9.26, 51.97], [0.84, 7.26, 50.69], [2.19, 6.3, 50.51], [3.71, 9.16, 50.3], [5.09, 6.7, 49.87], [0.95, 8.64, 49.87], [3.77, 5.19, 49.56], [4.72, 8.43, 48.53], [3.34, 6.95, 48.16], [1.98, 5.0, 48.16], [4.76, 4.47, 47.9], [0.69, 7.32, 47.4], [2.03, 6.41, 47.37], [4.93, 4.36, 46.29], [4.43, 8.67, 46.27], [2.21, 6.3, 45.77], [1.77, 9.06, 45.5], [5.01, 5.74, 45.46], [0.37, 7.58, 45.17], [3.25, 5.55, 44.09], [0.0, 9.31, 43.77], [4.15, 7.39, 43.8], [1.42, 6.84, 43.49], [4.73, 4.46, 42.99], [4.23, 8.78, 42.97], [1.59, 6.72, 41.89], [2.93, 5.81, 41.86], [4.4, 8.66, 41.36], [0.28, 6.19, 41.09], [1.67, 8.11, 41.05], [4.41, 4.72, 40.76], [5.44, 7.92, 39.68], [4.04, 6.45, 39.36], [2.65, 4.53, 39.39], [3.61, 9.21, 39.08], [1.39, 6.83, 38.58], [2.73, 5.92, 38.56], [3.78, 9.09, 37.48], [5.13, 8.18, 37.46], [2.89, 5.81, 36.95], [2.47, 8.56, 36.71], [0.16, 5.27, 36.68], [1.1, 7.07, 36.34], [3.91, 5.06, 35.3], [0.71, 8.81, 35.01], [4.89, 6.84, 34.97], [2.19, 6.39, 34.57], [3.59, 9.18, 34.36], [4.97, 8.25, 34.2], [2.33, 6.25, 32.93], [3.64, 5.23, 32.91], [5.05, 8.24, 32.63], [1.01, 5.63, 32.25], [2.56, 7.59, 32.07], [3.32, 9.38, 32.35]], "largest_force_eV_per_A": 0.03}, "run_times": ["structure search with the learned potential PET-MAD and D3 (276 atoms): 818 s on 16 vCPUs (AMD EPYC).", "r²SCAN+rVV10 potentials and edges of a bulk crystal in our DFT code, 2 runs (4 to 12 atoms): 7 s each on 16 vCPUs (AMD EPYC, Intel Xeon).", "HSE06 band edges of a bulk crystal in our DFT code, 2 runs (4 to 12 atoms): 6 to 29 s each on 16 vCPUs (AMD EPYC, Intel Xeon).", "r²SCAN+rVV10 relaxation of a slab in our DFT code, 3 runs (96 to 276 atoms): 207 to 1,152 s each on 16 vCPUs (AMD EPYC, Intel Xeon).", "r²SCAN+rVV10 single point of a slab in our DFT code, 3 runs (96 to 276 atoms): 105 to 648 s each on 16 vCPUs (AMD EPYC)."]}